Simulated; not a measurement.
{"what": "One O atom of 5 eV hits bare monoclinic HfO₂(-111), along the normal, as an ion from a plasma would", "aimed_at": "point 1 of an evenly scattered sequence", "series": "Other records change one of the energy, the projectile, the angle, the aim and the surface.", "method": "Born–Oppenheimer dynamics on r²SCAN forces from plane-wave PAW DFT in VASP, at a cutoff of 400 eV, with the PAW files O_GW_new and Hf_sv_GW, the Γ point, Gaussian smearing of 0.08 eV and no dipole correction. Our script moved the atoms by velocity Verlet, with a varying time step. The slab was relaxed in r²SCAN, to forces of 0.03 eV/Å, and starts at rest, with no thermal or zero-point motion. The O arrives as a neutral atom with 5 eV far from the surface, and stands for an ion that has been neutralised on its way in. It starts spin-polarised, and the total spin is free to change. A lower spin is tried as it nears an atom, and is taken once it's the lower state, with the difference going into the projectile's motion. The atoms at the slab's back are on weak springs, with friction and a mass of at least 16 daltons, so that they take up the shock as a deep solid would. Atoms over 4.6 Å to the side of the first contact have a weaker friction, which takes up what would have spread sideways, unless the projectile has touched them or they're off their sites. Spin-polarised states are tried as atoms come loose. They're also tried every 70 steps while a bond is broken. If a trial's state is lower, and the atom or group that gains the moment is loose, that gets the difference back as motion, having been pulled back by too high a state. Otherwise the difference is lost. Whatever comes clear of the slab is taken out of the cell, and its energy is corrected for the rest of its way by calculating it and the slab apart. The run ends 60 fs after the last atom had 1 eV or was on its way out, or at a limit of time or steps. It goes on for up to 510 fs after the hardest collision while a halogen, or a projectile heavier than He, is driven in and most of the energy is potential, since it may then rebound. If a bond has changed, an atom other than H is over 2 Å from its place, or the slab has gained or lost an atom, it's then relaxed with its back held, which is a sudden quench.", "surface": "The slab was cut from the bulk crystal, with 3 trilayers, of which the lowest is held. Its back is bare and relaxed. For this impact it was thickened by 3.2 Å of its crystal. The cell is Hf₄₈O₉₆, over 131 Å², and 12.0 Å thick. Here only 27 atoms count as its back, and the rest are free.", "known_errors": "This is one trajectory, and no yield or mean. The first collision changes smoothly with the aim and the energy, but what leaves and what damage stays can change wholly with a shift of a few tenths of an Å, as a real surface's vibrations would bring. The surface is undamaged, where one under a plasma is soon disordered. The electrons stay in their ground state, so an ion's neutralisation energy and any heating of the electrons are left out. Along the part of its path that lies no more than 1 Å outside the slab, Lindhard and Scharff's formula puts the projectile's loss to them at 0.8 eV (15% of its energy), which is only a rough guide for so slow an atom, and ignores the slab's gap, which should lessen it. A real atom needs spin–orbit coupling to change its total spin, and so may well keep it through a collision in which this one loses it. The usual cells' sizes and frictions were tested with the learned potential NEP89 and a ZBL repulsion, on 780 impacts of Ar at 25 to 75 eV on 13 surfaces, against cells of about 800 to 1,500 atoms, which for the amorphous ones were wider but no deeper. The projectile's fate was the same in 97%, and the energy that it kept differed by a mean 0.4% of the impact's. Where either cell lost an atom off its top, both lost as many in about 70%. The counts of broken bonds differed by 28% of their mean. This sort of impact hasn't been checked against measurements.", "doubts": ["Some of these results are doubtful; see the notes after them."], "depths": "Depths count down from the host's top, which is the highest atom of its own elements in the slab at rest, outside any loose molecule, and are negative above that. Bonds are judged by distance.", "first_atoms_near_the_line_of_flight_in_r²SCAN": [{"atom": "O", "depth_Å": 1.17, "off_the_line_by_Å": 0.8, "bonded_to": "3 Hf", "its_shortest_bond_Å": 2.07, "Bader_charge_e": -1.32}, {"atom": "Hf", "depth_Å": 1.18, "off_the_line_by_Å": 1.59, "bonded_to": "6 O", "its_shortest_bond_Å": 2.0, "Bader_charge_e": 2.62}, {"atom": "O", "depth_Å": 3.14, "off_the_line_by_Å": 1.78, "bonded_to": "3 Hf", "its_shortest_bond_Å": 2.0, "Bader_charge_e": -1.28}, {"atom": "O", "depth_Å": 5.07, "off_the_line_by_Å": 0.73, "bonded_to": "4 Hf", "its_shortest_bond_Å": 2.14, "Bader_charge_e": -1.36}], "the_trajectory_in_r²SCAN": {"fs": 252, "steps": 109, "the_projectile's_greatest_depth_Å": 0.93, "its_closest_approaches_Å": {"Hf": 1.69, "O": 1.22}, "falls_to_a_lower_electronic_state": ["0.20 eV at 29 fs, to a lower spin, of which 0.20 went back into motion"], "greatest_kinetic_energy_of_one_of_the_slab's_atoms_eV": {"O": {"in_the_trajectory": 2.19, "from_a_head-on_collision_of_two_free_atoms": 5.0}, "Hf": {"in_the_trajectory": 0.74, "from_a_head-on_collision_of_two_free_atoms": 1.51}}, "where_the_energy_is_at_the_end_eV": {"the_motion_of_all_that_left": 0.0, "the_motion_of_all_that_stayed": 3.17, "potential_energy": 1.09, "taken_up_by_friction": 1.1, "lost_by_the_total's_error": -0.36}, "some_steps": {"columns": ["fs", "the projectile's depth, Å", "its kinetic energy, eV", "its nearest atom, Å", "the slab's kinetic energy, eV", "the potential energy, eV"], "rows": [[1.2, -2.56, 5.08, "O 3.44", 0.0, -0.08], [9.2, -1.93, 5.2, "O 3.00", 0.0, -0.2], [17.1, -1.3, 5.4, "O 2.60", 0.01, -0.42], [24.8, -0.67, 5.48, "O 2.02", 0.03, -0.54], [32.8, -0.04, 5.16, "O 1.53", 0.15, -0.34], [40.7, 0.46, 1.04, "O 1.22", 1.33, 2.69], [46.1, 0.54, 0.67, "O 1.40", 3.1, 1.24], [70.5, 0.59, 0.46, "O 1.85", 2.88, 1.69], [94.2, 0.92, 0.78, "O 1.37", 2.01, 2.24], [133.0, 0.73, 0.04, "O 1.37", 3.31, 1.53], [201.3, -0.09, 0.11, "O 1.78", 2.77, 1.68], [237.0, 0.03, 0.61, "O 1.52", 3.36, 0.36]]}}, "the_hardest_collision": {"about": "The step with the greatest force on the projectile, before anything had left. Its potential energy counts from the slab at rest and the projectile far away, and is a single point in each method on r²SCAN's structures.", "fs": 40.7, "depth_Å": 0.46, "nearest_atom": "O", "distance_Å": 1.22, "r²SCAN_force_eV_per_Å": 17.3, "the_projectile's_kinetic_energy_eV": 1.04, "potential_energy_eV": {"r²SCAN": 2.69, "r²SCAN+rVV10": 2.57, "PBEsol": 1.75, "RPBE": 3.29}, "the_methods'_spread": "1.54 eV, which is 31% of the impact's energy", "potential_energy_in_tests_eV": {"r²SCAN with a cutoff of 600 eV": 2.57}}, "afterwards": {"about": "The slab was relaxed in r²SCAN to forces of 0.05 eV/Å, which can leave a few tenths of an eV of strain. The lasting energy is that of this slab over the untouched slab's and the free projectile's. The other methods' are single points on r²SCAN's structures.", "lasting_energy_eV (negative is downhill)": {"r²SCAN": -2.35, "r²SCAN+rVV10": -2.47, "PBEsol": -3.09, "RPBE": -2.07}, "methods_on_its_sign": "they agree", "the_projectile's_place": "1.33 -0.52 -0.17"}, "starting_structure": {"about": "36 atoms at and beneath the first contact, relaxed in r²SCAN. All places are in Cartesian Å, with x and y from the aim, and z from the host's top. The line of flight crosses x = y = 0 at z = 2.00.", "cell": [[11.87, 0.0, 0.0], [-4.945, 11.033, 0.0], [0.0, 0.0, 26.0]], "r²SCAN_gap_on_these_k-points_eV": 4.42, "atoms": ["O 0.83 2.14 0.00", "O -2.49 -2.45 -0.44", "O 3.78 1.22 -0.44", "O -1.90 1.15 -0.56", "O 3.71 -2.53 -0.56", "Hf -0.69 3.01 -0.90", "Hf -1.35 -4.34 -0.90", "Hf 4.92 -0.66 -0.90", "O -0.06 -2.66 -0.96", "O 0.60 4.69 -0.96", "O 0.72 -0.34 -1.17", "Hf -1.30 -0.92 -1.18", "Hf 1.92 1.33 -1.43", "Hf -4.34 -2.35 -1.43", "Hf 1.85 -2.13 -1.48", "Hf -3.76 1.55 -1.48", "O -3.33 -0.46 -1.97", "O 2.93 3.22 -1.97", "O 2.27 -4.14 -1.97", "O 3.08 -0.56 -2.18", "O -2.53 3.12 -2.18", "O 0.24 2.26 -2.50", "O -1.24 -1.28 -3.14", "O 1.46 -2.20 -3.54", "O -4.14 1.48 -3.54", "O 2.26 1.37 -3.76", "Hf -2.99 -0.39 -4.08", "O -1.72 1.22 -4.22", "Hf 2.77 -0.61 -4.30", "Hf -2.83 3.07 -4.30", "Hf 0.22 1.81 -4.49", "O -0.90 3.64 -4.62", "O -1.56 -3.72 -4.62", "Hf -0.30 -2.14 -4.77", "O 0.70 -0.19 -5.07", "O -1.97 -1.20 -5.65"]}, "notes_on_the_results": {"doubts": ["The total energy rose by up to 0.36 eV (7% of the impact's energy)."]}, "run_times": ["r²SCAN relaxation in VASP (144 atoms): 2,528 s on 32 vCPUs (Intel Xeon).", "single points of a free atom or molecule in VASP, in several spin states (r²SCAN), 2 runs (1 atoms): 46 to 85 s each on 16 vCPUs (AMD EPYC).", "a leg of a r²SCAN trajectory in VASP, 3 runs (145 atoms): 5,372 to 7,316 s each on 32 vCPUs (AMD EPYC, Intel Xeon).", "single points in VASP (r²SCAN, r²SCAN+rVV10, PBEsol, RPBE), 3 runs (144 to 145 atoms): 456 to 798 s each on 32 vCPUs (AMD EPYC, Intel Xeon).", "single points of a free atom or molecule in VASP, in several spin states (r²SCAN, r²SCAN+rVV10, PBEsol, RPBE) (1 atoms): 234 s on 16 vCPUs (AMD EPYC).", "r²SCAN relaxation in VASP, after an impact (145 atoms): 1,499 s on 32 vCPUs (AMD EPYC).", "r²SCAN single point in VASP, with Bader's charges by critic2 (144 atoms): 340 s on 32 vCPUs (Intel Xeon).", "single point in VASP (r²SCAN), 2 runs (144 to 145 atoms): 375 to 415 s each on 32 vCPUs (AMD EPYC)."]}